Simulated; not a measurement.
{"material": "P4/mmm Sr₂Nb₅O₉(001) on P-62m SrAs(10-10)", "family": "metals on semiconductors and insulators", "design": {"substrate": "SrAs", "film": "Sr2Nb5O9", "fit": 1}, "method": "One abrupt interface between two stoichiometric slabs in vacuum, at 0 K, with the film strained to the substrate. Indices are on the axes of each space group's standard setting. Each crystal was relaxed beforehand in r²SCAN+rVV10 in VASP. The learned potential PET-MAD ranked its faces and endings, and with D3 chose the arrangement, and but for magnetic metals and some other magnets set the film's thinning and inner displacements and each slab's far face, which DFT holds as they are. r²SCAN+rVV10 in our DFT code (PAW, 480 eV, dipole correction) relaxed up to 6 Å on each side of the interface, and the same atoms of each slab alone, for up to three pairs of endings. The values are those of the pair with the highest work of separation less the cost of its two cuts, which is the potential's less what the bare slabs gain in DFT. Band edges are those of the unstrained bulk crystals in HSE06, plus any spin–orbit shift from r²SCAN in VASP, lined up by the atoms' potentials in each slab's middle, and followed to the interface along any field there.", "check_against_measurements": {"summary": "The barriers were compared with published measurements on 249 pairs, whatever face was measured and with a pair's two barriers related by its measured gap, and were 0.45 eV off for electrons and 0.53 for holes (root mean square), with the largest misses on wide gaps. Their differences between two substrates under one metal beat predicting none, though for electrons only narrowly without the gaps of over 5 eV, but those between two metals on one substrate didn't: they were 0.44 eV off against 0.38, though 70% of those measured at 0.2 eV or more had the right sign. The works were compared with those of 62 pairs, mostly from liquid drops on ceramics or glass and then raised by 28% (the median by which the solid metals' calculated surface energies exceed their liquids' measured surface tensions), and were 0.76 J/m² too high on average, most of all on nitrides, SiC and diamond, and their differences were worse than predicting none (1.04 against 0.54 J/m²). The dipole is unchecked. Where two metals' barriers were calculated to differ by 0.65 eV or more, the measured difference was typically a third of that, so a ranking of metals is the calculation's, and may not hold in real contacts. The 25 electron barriers that were calculated at 0.6 eV or less, with 1.5 eV or more for holes, were 0.5 eV too low on average. About a fifth of the library was added after this comparison: most of its magnets, ordered alloys and semimetals, every crystal of over 24 atoms, and those with Pr, Nd or a noble gas. Eleven electron barriers with those metals, seven of them Cr's, were then 0.77 eV off, or 0.43 without Cr on BN, which was 2.2 eV too low. Three more were stopped unfinished.", "properties": {"electron barrier": {"bar": "missed, with an error in a change of substrate of 0.63 eV, against a bar of 0.40 and 1.31 for predicting no change", "least_change_taken_as_resolved": "0.65 eV"}, "hole barrier": {"bar": "missed, with an error in a change of substrate of 0.80 eV, against a bar of 0.40 and 1.71 for predicting no change", "least_change_taken_as_resolved": "0.8 eV"}}, "failed": {"a barrier's change between two metals on one substrate": "an error of 0.44 eV, against a bar of 0.40 and 0.38 for predicting no change", "work of separation": "an error in a change of 1.04 J/m², against a bar of 0.45 and 0.54 for predicting no change"}}, "known_limit": "Against measurements of liquid metals on crystals with a gap, this method's works of separation did worse than predicting no change. They are those of ideal, clean faces, and can be many times the measured ones, above all on diamond, SiC and nitrides.", "warnings": ["Nothing tests how far the two crystals would react in time, or whether this interface could be grown. Other faces, endings or oxygen contents can give very different values."], "caution": "Some of these results are doubtful; see the notes after them.", "substrate": {"formula": "SrAs", "space_group": "P-62m", "lattice_lengths_A": [8.263, 8.263, 6.242], "face": "(10-10)", "cells_in_the_ending": 1, "outer_planes_before_relaxing": "SrAs₂, Sr at 0.3 Å, Sr₂As₂ at 2.5 Å", "on_the_relaxed_bare_face": "each element's outermost atom lies at a depth of 0.0 Å for Sr and 0.0 Å for As", "hse06_gap_eV": 0.57, "r2scan_rvv10_gap_without_spin_orbit_coupling_eV": 0.3, "spin_orbit_coupling_included": true, "bare_ionisation_energy_eV": 3.29, "bare_electron_affinity_eV": 2.72}, "film": {"formula": "Sr2Nb5O9", "space_group": "P4/mmm", "lattice_lengths_A": [4.14, 4.14, 12.001], "face": "(001)", "cells_in_the_ending": 1, "outer_planes_before_relaxing": "NbO₂, Nb₂O at 2.1 Å", "on_the_relaxed_bare_face": "each element's outermost atom lies at a depth of 0.0 Å for O, 0.1 Å for Nb and 5.9 Å for Sr", "note": "The lattice lengths are the unstrained crystal's, and the bare levels the strained film's.", "bare_work_function_eV": 2.98}, "fit": "6 cells of Sr₂Nb₅O₉(001) on 2 of SrAs(10-10), with [100] along [1-210], in 103.2 Å² and 192 atoms; the film is strained by +0.5% and −0.2% in the plane and +0.0% along its normal", "values": {"electron_barrier_eV": -0.02, "hole_barrier_eV": 0.59, "work_of_separation_J_per_m2": 1.3, "shortest_distance_across_A": 2.55, "interface_dipole_eV": 0.28}, "standard_errors": {"electron_barrier_eV": 0.2, "hole_barrier_eV": 0.2, "interface_dipole_eV": 0.2}, "definitions": {"electron_barrier_eV": "The substrate's conduction edge less the Fermi level.", "hole_barrier_eV": "The Fermi level less the substrate's valence edge.", "work_of_separation_J_per_m2": "The energy to part the interface into two relaxed slabs, with the film still strained.", "shortest_distance_across_A": "The shortest distance between an atom of the substrate and one of the film.", "interface_dipole_eV": "How far joining raises the film's levels against the substrate's, from where a common vacuum level puts them.", "standard_errors": "Rough allowances for tied endings, a field in a slab, charge in r²SCAN's bands or a semimetal's gap on the k-mesh. They aren't statistical, and leave out the method's own error."}, "search": ["the learned potential PET-MAD, with D3's dispersion, relaxed 32 placings of 2 pairs of endings, and has a work of separation of 1.39 J/m² for this one", "SrAs ends, before relaxing and in one cell of its face, in SrAs₂, Sr at 0.3 Å, Sr₂As₂ at 2.5 Å", "Sr₂Nb₅O₉ ends, before relaxing and in one cell of its face, in NbO₂, Nb₂O at 2.1 Å"], "other_endings": ["in the same DFT with Sr₂Nb₅O₉ ending in SrO, NbO₂ at 2.0 Å, which ranks 0.36 J/m² behind: electron barrier −0.08 eV, hole barrier 0.65 eV, dipole −1.64 eV and work of separation 0.94 J/m², with a bare work function of 1.01 eV for Sr₂Nb₅O₉ and O–Sr nearest across (its joined cell's furthest atom, of Sr, moved 0.54 Å; less sure, for charge in r²SCAN's own bands, a negative barrier and states deep in a bare slab's gap)"], "bonding": "shortest distance across 2.55 Å (O–Sr, the film's atom first); contacts within 1.17 times their covalent radii and 0.7 Å of both atoms' shortest: O–Sr 7.8 per nm² at 2.55–2.87 Å, Nb–As 3.9 per nm² at 2.66–2.67 Å, Nb–Sr 2.9 per nm² at 3.11–3.15 Å", "structure": {"cell_A": [[0.0, 8.263, 0.0], [-12.484, 0.0, 0.0], [0.0, 0.0, 51.84]], "symbols": "Sr As As Sr Sr Sr As As Sr As As Sr Sr As As Sr Sr Sr As As Sr As As Sr Sr As As Sr Sr Sr As As Sr As As Sr Sr As As Sr Sr Sr As As Sr As As Sr Sr As As Sr Sr Sr As As Sr As As Sr Sr As As Sr Sr Sr As As Sr As As Sr Sr As As Sr Sr Sr As As Sr As As Sr Sr As As Sr Sr Sr As As Sr As As Sr Sr O Nb O O O Sr O O Nb Nb Nb O Nb O O Sr O Nb O O O Sr O O Nb Nb Nb O Nb O O Sr O Nb O O O Sr O O Nb Nb Nb O Nb O O Sr O Nb O O O Sr O O Nb Nb Nb O Nb O O Sr O Nb O O O Sr O O Nb Nb Nb O Nb O O Sr O Nb O O O Sr O O Nb Nb Nb O Nb O O", "substrate_atoms": 96, "positions_from_the_learned_potential_A": [[-3.12, 2.33, 6.6], [-1.25, 0.03, 6.69], [-5.0, 0.03, 6.7], [-6.24, 5.6, 6.83], [-6.25, 1.59, 9.04], [-3.12, 7.09, 8.98], [-1.86, 4.14, 8.89], [-4.38, 4.14, 8.89], [-6.24, 5.41, 11.2], [-1.28, 0.0, 11.36], [-4.97, 0.0, 11.36], [-3.12, 2.66, 11.52], [-3.12, 6.8, 13.59], [-1.28, 4.13, 13.75], [-4.97, 4.13, 13.75], [-6.24, 1.28, 13.91], [-6.24, 5.7, 16.13], [-3.12, 2.93, 16.13], [-1.88, 0.0, 16.13], [-4.37, 0.0, 16.13], [-6.24, 1.28, 18.35], [-1.28, 4.13, 18.52], [-4.97, 4.13, 18.52], [-3.12, 6.8, 18.67], [-3.12, 2.66, 20.75], [-1.28, 8.26, 20.9], [-4.97, 8.26, 20.9], [-6.24, 5.41, 21.07], [-6.24, 1.57, 23.29], [-3.12, 7.06, 23.29], [-1.88, 4.13, 23.29], [-4.37, 4.13, 23.29], [-6.24, 5.41, 25.51], [-1.28, 0.0, 25.67], [-4.97, 0.0, 25.67], [-3.12, 2.66, 25.83], [-3.12, 6.8, 27.9], [-1.28, 4.13, 28.06], [-4.97, 4.13, 28.06], [-6.24, 1.28, 28.22], [-6.24, 5.84, 30.36], [-3.19, 2.87, 30.34], [-1.9, 8.25, 30.45], [-4.39, 0.03, 30.63], [-6.24, 1.47, 33.1], [-1.2, 4.05, 32.41], [-4.97, 4.19, 32.53], [-2.86, 6.52, 33.0], [-9.36, 2.33, 6.6], [-7.5, 0.03, 6.69], [-11.24, 0.03, 6.7], [-12.48, 5.6, 6.83], [-0.0, 1.59, 9.04], [-9.36, 7.09, 8.98], [-8.11, 4.14, 8.89], [-10.62, 4.14, 8.89], [0.0, 5.41, 11.2], [-7.52, 0.0, 11.36], [-11.21, 0.0, 11.36], [-9.36, 2.66, 11.52], [-9.36, 6.8, 13.59], [-7.52, 4.13, 13.75], [-11.21, 4.13, 13.75], [0.0, 1.28, 13.91], [0.0, 5.7, 16.13], [-9.36, 2.93, 16.13], [-8.12, 0.0, 16.13], [-10.61, 0.0, 16.13], [0.0, 1.28, 18.35], [-7.52, 4.13, 18.52], [-11.21, 4.13, 18.52], [-9.36, 6.8, 18.67], [-9.36, 2.66, 20.75], [-7.52, 8.26, 20.9], [-11.21, 8.26, 20.9], [0.0, 5.41, 21.07], [0.0, 1.57, 23.29], [-9.36, 7.06, 23.29], [-8.12, 4.13, 23.29], [-10.61, 4.13, 23.29], [0.0, 5.41, 25.51], [-7.52, 0.0, 25.67], [-11.21, 0.0, 25.67], [-9.36, 2.66, 25.83], [-9.36, 6.8, 27.9], [-7.52, 4.13, 28.06], [-11.21, 4.13, 28.06], [0.0, 1.28, 28.22], [-0.0, 5.84, 30.21], [-9.29, 2.87, 30.34], [-8.09, 0.02, 30.64], [-10.58, 8.24, 30.45], [-0.0, 1.33, 32.5], [-7.51, 4.19, 32.53], [-11.28, 4.04, 32.4], [-9.64, 6.51, 33.0], [-6.21, 1.93, 44.9], [-4.19, 3.97, 45.24], [-4.15, 3.99, 43.29], [-4.15, 1.92, 43.29], [-6.24, 3.99, 43.29], [-4.17, 3.98, 41.34], [-6.24, 1.93, 41.1], [-4.15, 1.92, 39.41], [-6.24, 3.99, 39.44], [-4.14, 3.99, 39.24], [-4.16, 1.94, 37.24], [-6.24, 4.0, 37.28], [-6.24, 1.93, 37.41], [-4.21, 4.0, 35.18], [-4.24, 1.93, 35.13], [-6.24, 3.93, 35.26], [-2.05, 1.93, 44.9], [-0.03, 3.97, 45.24], [-12.48, 3.99, 43.29], [-12.47, 1.92, 43.29], [-2.08, 3.99, 43.29], [-0.01, 3.98, 41.34], [-2.07, 1.93, 41.1], [-12.48, 1.92, 39.34], [-2.07, 3.98, 39.43], [-12.48, 3.98, 39.24], [-12.48, 1.87, 37.14], [-2.13, 3.98, 37.24], [-2.07, 1.92, 37.29], [-12.48, 4.0, 34.81], [-0.0, 1.9, 35.01], [-2.09, 4.02, 35.23], [-10.38, 1.93, 44.9], [-8.35, 3.97, 45.24], [-8.32, 3.99, 43.29], [-8.31, 1.92, 43.29], [-10.4, 3.99, 43.29], [-8.33, 3.98, 41.34], [-10.4, 1.93, 41.1], [-8.33, 1.92, 39.41], [-10.41, 3.98, 39.43], [-8.34, 3.99, 39.25], [-8.32, 1.94, 37.24], [-10.35, 3.98, 37.24], [-10.41, 1.92, 37.29], [-8.27, 4.0, 35.18], [-8.25, 1.93, 35.13], [-10.39, 4.02, 35.23], [-6.21, 6.06, 44.9], [-4.19, 8.11, 45.24], [-4.15, 8.12, 43.29], [-4.15, 6.05, 43.29], [-6.24, 8.12, 43.29], [-4.17, 8.12, 41.34], [-6.24, 6.06, 41.1], [-4.14, 6.06, 39.41], [-6.24, 8.12, 39.41], [-4.15, 8.12, 39.25], [-4.15, 6.01, 37.24], [-6.24, 8.12, 37.26], [-6.24, 6.06, 37.38], [-4.18, 8.17, 35.35], [-4.13, 6.08, 35.17], [-6.24, 8.16, 35.14], [-2.05, 6.06, 44.9], [-0.03, 8.11, 45.24], [-12.48, 8.12, 43.29], [-12.47, 6.05, 43.29], [-2.08, 8.12, 43.29], [-0.01, 8.12, 41.34], [-2.07, 6.06, 41.1], [-12.48, 6.05, 39.38], [-2.08, 8.12, 39.37], [-12.48, 8.13, 39.2], [-12.48, 6.09, 37.22], [-2.03, 8.12, 37.2], [-2.08, 6.05, 37.33], [-12.48, 8.03, 35.26], [-12.48, 6.01, 35.08], [-2.1, 8.07, 35.07], [-10.38, 6.06, 44.9], [-8.35, 8.11, 45.24], [-8.32, 8.12, 43.29], [-8.31, 6.05, 43.29], [-10.4, 8.12, 43.29], [-8.33, 8.12, 41.34], [-10.4, 6.06, 41.1], [-8.34, 6.06, 39.41], [-10.41, 8.13, 39.37], [-8.33, 8.12, 39.24], [-8.32, 6.02, 37.24], [-10.45, 8.12, 37.2], [-10.41, 6.05, 37.33], [-8.3, 8.17, 35.35], [-8.35, 6.08, 35.17], [-10.38, 8.06, 35.06]], "relaxed_positions_A": [[-3.12, 2.33, 6.6], [-1.25, 0.03, 6.69], [-5.0, 0.03, 6.7], [-6.24, 5.6, 6.83], [-6.25, 1.59, 9.04], [-3.12, 7.09, 8.98], [-1.86, 4.14, 8.89], [-4.38, 4.14, 8.89], [-6.24, 5.41, 11.2], [-1.28, 0.0, 11.36], [-4.97, 0.0, 11.36], [-3.12, 2.66, 11.52], [-3.12, 6.8, 13.59], [-1.28, 4.13, 13.75], [-4.97, 4.13, 13.75], [-6.24, 1.28, 13.91], [-6.24, 5.7, 16.13], [-3.12, 2.93, 16.13], [-1.88, 0.0, 16.13], [-4.37, 0.0, 16.13], [-6.24, 1.28, 18.35], [-1.28, 4.13, 18.52], [-4.97, 4.13, 18.52], [-3.12, 6.8, 18.67], [-3.12, 2.66, 20.75], [-1.28, 8.26, 20.9], [-4.97, 8.26, 20.9], [-6.24, 5.41, 21.07], [-6.24, 1.57, 23.29], [-3.12, 7.06, 23.29], [-1.88, 4.13, 23.29], [-4.37, 4.13, 23.29], [-6.24, 5.41, 25.51], [-1.28, 0.0, 25.67], [-4.97, 0.0, 25.67], [-3.12, 2.66, 25.83], [-3.12, 6.8, 27.9], [-1.28, 4.13, 28.06], [-4.97, 4.13, 28.06], [-6.24, 1.28, 28.22], [-6.24, 5.79, 30.41], [-3.19, 2.87, 30.37], [-1.91, 8.24, 30.44], [-4.39, 0.02, 30.65], [-6.24, 1.54, 33.14], [-1.21, 4.01, 32.45], [-4.9, 4.19, 32.59], [-2.83, 6.49, 33.02], [-9.36, 2.33, 6.6], [-7.5, 0.03, 6.69], [-11.24, 0.03, 6.7], [-12.48, 5.6, 6.83], [-0.0, 1.59, 9.04], [-9.36, 7.09, 8.98], [-8.11, 4.14, 8.89], [-10.62, 4.14, 8.89], [0.0, 5.41, 11.2], [-7.52, 0.0, 11.36], [-11.21, 0.0, 11.36], [-9.36, 2.66, 11.52], [-9.36, 6.8, 13.59], [-7.52, 4.13, 13.75], [-11.21, 4.13, 13.75], [0.0, 1.28, 13.91], [0.0, 5.7, 16.13], [-9.36, 2.93, 16.13], [-8.12, 0.0, 16.13], [-10.61, 0.0, 16.13], [0.0, 1.28, 18.35], [-7.52, 4.13, 18.52], [-11.21, 4.13, 18.52], [-9.36, 6.8, 18.67], [-9.36, 2.66, 20.75], [-7.52, 8.26, 20.9], [-11.21, 8.26, 20.9], [0.0, 5.41, 21.07], [0.0, 1.57, 23.29], [-9.36, 7.06, 23.29], [-8.12, 4.13, 23.29], [-10.61, 4.13, 23.29], [0.0, 5.41, 25.51], [-7.52, 0.0, 25.67], [-11.21, 0.0, 25.67], [-9.36, 2.66, 25.83], [-9.36, 6.8, 27.9], [-7.52, 4.13, 28.06], [-11.21, 4.13, 28.06], [0.0, 1.28, 28.22], [0.0, 5.8, 30.26], [-9.3, 2.87, 30.37], [-8.09, 0.02, 30.66], [-10.58, 8.24, 30.44], [-0.0, 1.33, 32.51], [-7.58, 4.19, 32.59], [-11.27, 4.01, 32.45], [-9.65, 6.49, 33.02], [-6.21, 1.96, 44.88], [-4.19, 4.0, 45.22], [-4.15, 4.02, 43.28], [-4.15, 1.95, 43.28], [-6.24, 4.02, 43.28], [-4.17, 4.01, 41.32], [-6.23, 1.95, 41.09], [-4.15, 1.95, 39.39], [-6.24, 4.02, 39.43], [-4.14, 4.02, 39.23], [-4.15, 1.95, 37.25], [-6.24, 4.03, 37.29], [-6.24, 1.96, 37.3], [-4.21, 4.03, 35.16], [-4.24, 1.95, 35.15], [-6.24, 3.99, 35.27], [-2.05, 1.96, 44.88], [-0.03, 4.0, 45.22], [-12.48, 4.02, 43.28], [-12.47, 1.95, 43.28], [-2.08, 4.02, 43.28], [-0.0, 4.01, 41.32], [-2.07, 1.95, 41.09], [-12.48, 1.94, 39.33], [-2.06, 4.01, 39.43], [-12.48, 4.0, 39.22], [-12.48, 1.94, 37.13], [-2.06, 4.01, 37.26], [-2.07, 1.95, 37.22], [-12.48, 4.0, 34.83], [0.0, 1.91, 35.02], [-2.12, 4.06, 35.25], [-10.37, 1.96, 44.88], [-8.35, 4.0, 45.22], [-8.31, 4.02, 43.28], [-8.31, 1.95, 43.28], [-10.4, 4.02, 43.28], [-8.33, 4.01, 41.32], [-10.4, 1.95, 41.09], [-8.33, 1.95, 39.39], [-10.42, 4.01, 39.43], [-8.34, 4.02, 39.23], [-8.33, 1.95, 37.24], [-10.42, 4.01, 37.26], [-10.41, 1.95, 37.22], [-8.27, 4.03, 35.16], [-8.24, 1.95, 35.15], [-10.37, 4.06, 35.25], [-6.21, 6.09, 44.88], [-4.19, 8.13, 45.22], [-4.15, 8.15, 43.28], [-4.15, 6.08, 43.28], [-6.24, 8.15, 43.28], [-4.17, 8.14, 41.32], [-6.23, 6.09, 41.09], [-4.14, 6.09, 39.4], [-6.24, 8.15, 39.39], [-4.15, 8.15, 39.22], [-4.16, 6.08, 37.25], [-6.24, 8.15, 37.24], [-6.24, 6.09, 37.29], [-4.17, 8.19, 35.3], [-4.11, 6.11, 35.19], [-6.24, 8.19, 35.15], [-2.05, 6.09, 44.88], [-0.03, 8.13, 45.22], [-12.48, 8.15, 43.28], [-12.47, 6.08, 43.28], [-2.08, 8.15, 43.28], [-0.0, 8.14, 41.32], [-2.07, 6.09, 41.09], [-12.48, 6.08, 39.38], [-2.07, 8.15, 39.35], [-12.48, 8.15, 39.21], [-12.48, 6.09, 37.23], [-2.05, 8.15, 37.18], [-2.07, 6.08, 37.26], [-12.48, 8.05, 35.21], [-12.48, 6.04, 35.12], [-2.09, 8.08, 35.07], [-10.37, 6.09, 44.88], [-8.35, 8.13, 45.22], [-8.31, 8.15, 43.28], [-8.31, 6.08, 43.28], [-10.4, 8.15, 43.28], [-8.33, 8.14, 41.32], [-10.4, 6.09, 41.09], [-8.34, 6.09, 39.4], [-10.41, 8.15, 39.35], [-8.33, 8.15, 39.22], [-8.32, 6.08, 37.24], [-10.43, 8.15, 37.18], [-10.41, 6.08, 37.26], [-8.31, 8.19, 35.3], [-8.37, 6.11, 35.19], [-10.39, 8.08, 35.07]], "largest_force_eV_per_A": 0.057}, "notes_on_the_results": {"warnings": ["Alone, the slab of SrAs has states deep in its gap, as a face that isn't fully reconstructed does. Its bare levels, the dipole and the work may therefore be far from a real surface's, and so may the line-up where the crystals hardly bond.", "The Fermi level has reached r²SCAN's own conduction band, whose carriers hold it back, so the barriers are less sure. The edges are read just behind the relaxed atoms.", "A negative barrier's size isn't reliable, since the edges were corrected after the charge had settled, and the k-mesh misses the band's extremum. It means that there is little or no barrier, and that the other is about the gap."]}, "run_times": ["structure search with the learned potential PET-MAD and D3 (192 atoms): 334 s on 16 vCPUs (AMD EPYC).", "r²SCAN+rVV10 potentials and edges of a bulk crystal in our DFT code (12 atoms): 8 s on 16 vCPUs (AMD EPYC).", "HSE06 band edges of a bulk crystal in our DFT code (12 atoms): 22 s on 16 vCPUs (AMD EPYC).", "r²SCAN+rVV10 relaxation of a slab in our DFT code, 5 runs (96 to 192 atoms): 135 to 1,051 s each on 16 vCPUs (Intel Xeon).", "r²SCAN+rVV10 single point of a slab in our DFT code (192 atoms): 3,513 s on 60 vCPUs (Intel Xeon).", "r²SCAN+rVV10 single point of a slab in our DFT code, 3 runs (96 atoms): 133 to 216 s each on 16 vCPUs (Intel Xeon).", "r²SCAN+rVV10 single point of a slab in our DFT code (192 atoms): 392 s on 60 vCPUs (Intel Xeon)."]}